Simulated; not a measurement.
{"formula": "NaLa3SiS7", "space_group": "P6_3", "property": "orbital make-up of the electronic states", "method": {"name": "r²SCAN, with Löwdin's projections of the states", "program": "our DFT code", "known_error": "In our tests on 61 crystals, our DFT code and VASP agreed within 0.05 eV on a centre and 1 point on a share nine times in ten, but another choice of orbitals often changes a share by 10 to 60% of itself, and typically moves a centre by 0.1 eV, or by 0.3 for an early metal's d and 0.7 for a metal's p."}, "notes": ["Our DFT code projects the states on free atoms' orbitals, made orthogonal by Löwdin's method, and our own script averages over energy, so counts and shares are approximate.", "A shell's centre is the mean energy of the middle 80% of its filled states, over all its element's atoms, and its marks are the means around their 10% and 90% points. Its count includes its share of the bonds, so a formally empty shell has one too.", "Energies are from the valence-band top, and states are counted down to −12 eV, or −17 for La 5d, Si 3p and S 3p. A shell may have gaps between its marks, so its centre is a mean and needn't be a level. Weight in a distant band can pull a mark far out, and the centre too.", "The shares of the highest filled and the lowest empty state are means over any states that are degenerate with them. Those within 0.3 eV can differ, since a flatter band nearby can outweigh that state.", "The rest of the states lies in shells that aren't named, such as most elements' outer s, or in no orbital, as between the atoms. Most metals' empty p shells aren't projected on, so their neighbours' counts and shares take in part of that weight.", "The d shell of La is wide enough to take in part of the neighbours' states, so its weight in the filled states can be too high.", "The f shell of La is empty in the free atom, so its count is mixed in from other states, and its weight in the filled states depends much on the projection.", "r²SCAN puts the empty f levels of La too low, so their share of the lowest empty states can be too high.", "The remaining notes are on the crystal's structure and ground state.", "The gap in r²SCAN is typically 20 to 30% too narrow, by our tests."], "values": {"filled_shells": {"La 5d": {"electrons_per_atom": 1.7, "centre_eV": null, "lower_mark_eV": null, "upper_mark_eV": -0.9}, "La 4f": {"electrons_per_atom": 0.2, "centre_eV": -1.24, "lower_mark_eV": -3.8, "upper_mark_eV": -0.4}, "Si 3p": {"electrons_per_atom": 2.2, "centre_eV": null, "lower_mark_eV": null, "upper_mark_eV": -3.0}, "S 3p": {"electrons_per_atom": 4.8, "centre_eV": -1.85, "lower_mark_eV": -4.2, "upper_mark_eV": -0.5}}, "shares_within_0.3_eV_of_the_valence_band_top_percent": {"S 3p": 91, "La 5d": 3, "La 4f": 3, "the rest": 3}, "shares_within_0.3_eV_of_the_conduction_band_bottom_percent": {"La 5d": 69, "La 4f": 17, "S 3p": 4, "Si 3p": 2, "the rest": 9}, "shares_of_the_highest_filled_state_percent": {"S 3p": 94, "La 4f": 3, "La 5d": 1, "the rest": 3}, "shares_of_the_lowest_empty_state_percent": {"La 5d": 74, "La 4f": 11, "S 3p": 3, "Si 3p": 3, "the rest": 9}}, "structure": {"cell": {"a": 10.471, "c": 5.823}, "sites": [["Na", "2a", 0, 0, 0], ["La", "6c", 0.1217, 0.3603, 0.2373], ["Si", "2b", "1/3", "2/3", 0.6496], ["S", "2b", "1/3", "2/3", 0.0107], ["S", "6c", 0.0838, 0.2538, 0.751], ["S", "6c", 0.1191, 0.5943, 0.5089]], "relaxed_in": "r²SCAN", "starting_structure": "a guess, made by putting other elements into another crystal's structure, and relaxing or resizing it with learned potentials"}, "ground_state": {"method": "r²SCAN", "program": "our DFT code", "energy_above_hull_meV_per_atom": 0, "magnetic_order": "none"}, "notes_on_the_results": {"notes": ["Part of La 5d lies far down, among the s bands, which pull its lower mark down to −11.4 eV, and can pull its centre too, which comes out at −3.09 eV, so neither is given as a value.", "Part of Si 3p lies far down, among the s bands, which pull its lower mark down to −12.2 eV, and can pull its centre too, which comes out at −6.73 eV, so neither is given as a value."]}, "run_times": {"this_property": ["Our DFT code, r²SCAN single point with density of states (24 atoms, 45 k-points, 360-point k-mesh for the density of states): 73 s on 16 vCPUs (Intel Xeon)."]}}